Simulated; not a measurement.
{"material": "R-3m SrCN₂(01-12) on Pnma YCrO₃(001)", "family": "junctions of semiconductors and insulators", "design": {"substrate": "YCrO3", "film": "SrCN2", "fit": 1}, "method": "One abrupt interface between two stoichiometric slabs in vacuum, at 0 K, with the film strained to the substrate. Indices are on the axes of each space group's standard setting. Each crystal was relaxed beforehand in r²SCAN+rVV10 in VASP. The learned potential PET-MAD ranked its faces and endings, and with D3 chose the arrangement, and but for magnetic metals and some other magnets set the film's thinning and inner displacements and each slab's far face, which DFT holds as they are. r²SCAN+rVV10 in our DFT code (PAW, 480 eV, dipole correction) relaxed up to 6 Å on each side of the interface, and the same atoms of each slab alone, for up to three pairs of endings. The values are those of the pair with the highest work of separation less the cost of its two cuts, which is the potential's less what the bare slabs gain in DFT. Band edges are those of the unstrained bulk crystals in HSE06, plus any spin–orbit shift from r²SCAN in VASP, lined up by the atoms' potentials in each slab's middle, and followed to the interface along any field there.", "check_against_measurements": {"summary": "The valence offsets were compared with published measurements on 103 pairs, whatever face was measured, and the conduction offsets on 40, many of them derived from measured gaps. They were 0.91 and 0.93 eV off (root mean square). Half of the valence offsets were within 0.38 eV, but 19 missed by over 1 eV, and the worst by 3.9 eV. Sorted afterwards, those with a face that is said to be made neutral by a partly filled plane, or with a warning of a field, did no better than predicting no change, and those with a gap of over 6 eV were about 1.2 eV off. The work and the dipole are unchecked. About a fifth of the library was added after this comparison: most of its magnets, ordered alloys and semimetals, every crystal of over 24 atoms, and those with Pr, Nd or a noble gas.", "properties": {"valence offset": {"bar": "missed, with a mean error in a change of 0.92 eV, against a bar of 0.35 and 1.76 for predicting no change", "least_change_taken_as_resolved": "0.95 eV"}, "conduction offset": {"bar": "missed, with a mean error in a change of 0.70 eV, against a bar of 0.35 and 1.42 for predicting no change", "least_change_taken_as_resolved": "0.95 eV"}}}, "known_limit": "Our DFT code often warns that a k-mesh, which is shifted off Γ, lacks the crystal's symmetry. For 107 bulk crystals with that warning, the HSE06 gaps were within 0.1 eV of VASP's. Its effect on the slabs is untested.", "warnings": ["HSE06 can miss a magnet's gap by over 1 eV. It makes those of iron(III)'s and chromium(III)'s oxides too wide, and those of manganese(II)'s compounds too narrow.", "Nothing tests how far the two crystals would react in time, or whether this interface could be grown. Other faces, endings or oxygen contents can give very different values."], "substrate": {"formula": "YCrO3", "space_group": "Pnma", "lattice_lengths_A": [5.527, 7.524, 5.227], "face": "(001)", "cells_in_the_ending": 1, "outer_planes_before_relaxing": "O₂, O at 0.5 Å, Y₂Cr₂ at 1.0 Å, O at 1.6 Å", "on_the_relaxed_bare_face": "each element's outermost atom lies at a depth of 0.0 Å for O, 0.8 Å for Y and 0.9 Å for Cr", "space_group_note": "The group is that without the spins. The cell was relaxed in a magnetic order of lower symmetry.", "hse06_gap_eV": 4.43, "r2scan_rvv10_gap_without_spin_orbit_coupling_eV": 2.53, "spin_orbit_coupling_included": false, "bare_ionisation_energy_eV": 6.21, "bare_electron_affinity_eV": 1.77}, "film": {"formula": "SrCN2", "space_group": "R-3m", "lattice_lengths_A": [3.952, 3.952, 15.122], "face": "(01-12)", "cells_in_the_ending": 1, "outer_planes_before_relaxing": "N, SrC at 0.5 Å, N at 1.0 Å", "on_the_relaxed_bare_face": "each element's outermost atom lies at a depth of 0.0 Å for N, 0.5 Å for C and 0.5 Å for Sr", "note": "The lattice lengths are the unstrained crystal's, and the bare levels the strained film's.", "hse06_gap_eV": 4.41, "r2scan_rvv10_gap_without_spin_orbit_coupling_eV": 3.46, "spin_orbit_coupling_included": true, "bare_ionisation_energy_eV": 5.26, "bare_electron_affinity_eV": 0.85}, "fit": "2 cells of SrCN₂(01-12) on 1 of YCrO₃(001), with [01-1-1] along [100], in 41.6 Å² and 118 atoms; the film is strained by −0.1% and −4.8% in the plane and +2.8% along its normal", "values": {"valence_offset_eV": -0.19, "conduction_offset_eV": -0.21, "work_of_separation_J_per_m2": 1.45, "shortest_distance_across_A": 2.39, "interface_dipole_eV": -1.13, "alignment": "staggered (type II), with the lower conduction edge in SrCN₂ and the higher valence edge in YCrO₃"}, "standard_errors": {}, "definitions": {"valence_offset_eV": "The film's valence edge less the substrate's.", "conduction_offset_eV": "The film's conduction edge less the substrate's.", "work_of_separation_J_per_m2": "The energy to part the interface into two relaxed slabs, with the film still strained.", "shortest_distance_across_A": "The shortest distance between an atom of the substrate and one of the film.", "interface_dipole_eV": "How far joining raises the film's levels against the substrate's, from where a common vacuum level puts them."}, "search": ["the learned potential PET-MAD, with D3's dispersion, relaxed 32 placings, and has a work of separation of 1.56 J/m² for this one", "YCrO₃ ends, before relaxing and in one cell of its face, in O₂, O at 0.5 Å, Y₂Cr₂ at 1.0 Å, O at 1.6 Å", "SrCN₂ ends, before relaxing and in one cell of its face, in N, SrC at 0.5 Å, N at 1.0 Å", "the potential has no spin, and was given Ga in place of Cr"], "other_endings": [], "bonding": "shortest distance across 2.39 Å (Sr–O, the film's atom first); contacts within 1.17 times their covalent radii and 0.7 Å of both atoms' shortest: Sr–O 4.8 per nm² at 2.39 Å, N–Y 4.8 per nm² at 2.46–2.52 Å", "magnetism": ["bulk YCrO₃ is antiferromagnetic, with 2.8 µB on Cr, which came lowest from 4 collinear starts in VASP's r²SCAN before it was relaxed, by 7 meV for each magnetic atom; longer and non-collinear orders weren't tried, and the real crystal's may differ", "in our DFT code's spheres, which differ from VASP's, its magnetic atoms nearest the interface have 2.2 µB on Cr, against 2.2 µB on Cr at the bare face; inside the slab they have 2.3 µB on Cr", "YCrO₃'s cells are counted as magnetic ones, and its slab's moments needn't cancel", "YCrO₃'s edges leave out spin–orbit coupling", "with spins started as in the bulk, the joined cell has 0.0 µB, and its parts 0.0"], "moments_of_the_structures_atoms_bohr_magnetons": [-0.03, 0.03, -0.0, -0.0, 2.25, -2.25, 0.0, -0.0, 0.0, -0.0, 0.0, -0.0, -0.0, 0.0, -2.32, 2.32, -0.0, 0.0, 0.0, -0.0, -0.0, 0.0, -0.0, -0.0, 2.33, -2.33, -0.0, -0.0, 0.0, -0.0, -0.0, 0.0, 0.0, 0.0, -2.33, 2.33, 0.0, -0.0, 0.0, -0.0, 0.0, -0.0, 0.0, 0.0, 2.33, -2.33, -0.0, -0.0, -0.0, 0.0, 0.0, -0.0, 0.0, 0.0, -2.32, 2.32, 0.0, -0.0, -0.0, 0.0, -0.0, 0.0, -0.0, 0.0, 2.23, -2.23, 0.0, 0.0, -0.02, 0.02, -0.0, 0.0, 0.0, 0.0, 0.0, -0.0, 0.0, -0.0, 0.0, -0.0, -0.0, 0.0, 0.0, -0.0, 0.0, 0.0, 0.0, -0.0, -0.0, -0.0, 0.0, -0.0, 0.0, -0.0, 0.0, -0.0, -0.0, 0.0, 0.0, -0.0, -0.0, 0.0, -0.0, -0.0, 0.0, 0.0, -0.0, 0.0, -0.0, -0.0, -0.0, -0.0, 0.0, 0.0, -0.0, 0.0, -0.0, 0.0], "structure": {"cell_A": [[5.527, 0.0, 0.0], [0.0, 7.524, 0.0], [0.0, 0.0, 50.4]], "symbols": "O O O Y Cr Cr Y O O O O O O Y Cr Cr Y O O O O O O Y Cr Cr Y O O O O O O Y Cr Cr Y O O O O O O Y Cr Cr Y O O O O O O Y Cr Cr Y O O O O O O Y Cr Cr Y O O O N Sr C N N Sr C N N Sr C N N Sr C N N Sr C N N Sr C N N Sr C N N Sr C N N Sr C N N Sr C N N Sr C N N Sr C N", "substrate_atoms": 70, "positions_from_the_learned_potential_A": [[1.85, 3.59, 7.07], [1.85, 0.17, 7.08], [0.12, 5.64, 7.48], [2.95, 1.88, 7.86], [0.18, 7.49, 7.98], [0.18, 3.79, 7.97], [2.45, 5.64, 7.88], [5.23, 1.88, 8.14], [3.91, 4.14, 8.93], [3.91, 7.14, 8.93], [1.08, 4.11, 9.65], [1.08, 7.18, 9.64], [2.55, 1.88, 10.01], [5.15, 5.64, 10.41], [2.78, 7.52, 10.55], [2.78, 3.77, 10.56], [0.35, 1.88, 10.64], [2.97, 5.64, 11.11], [4.42, 3.33, 11.59], [4.43, 0.43, 11.58], [1.67, 3.35, 12.17], [1.67, 0.41, 12.17], [0.2, 5.64, 12.62], [3.14, 1.88, 13.08], [0.0, 0.0, 13.18], [0.0, 3.76, 13.18], [2.39, 5.64, 13.27], [5.33, 1.88, 13.74], [3.86, 4.17, 14.19], [3.86, 7.12, 14.19], [1.1, 4.17, 14.78], [1.1, 7.12, 14.78], [2.57, 1.88, 15.23], [5.15, 5.64, 15.7], [2.76, 0.0, 15.79], [2.76, 3.76, 15.79], [0.38, 1.88, 15.89], [2.96, 5.64, 16.35], [4.43, 3.35, 16.8], [4.43, 0.41, 16.8], [1.67, 3.35, 17.4], [1.67, 0.41, 17.4], [0.2, 5.64, 17.85], [3.14, 1.88, 18.31], [0.0, 0.0, 18.41], [0.0, 3.76, 18.41], [2.39, 5.64, 18.5], [5.33, 1.88, 18.96], [3.84, 4.17, 19.39], [3.84, 7.11, 19.39], [1.11, 4.17, 20.01], [1.11, 7.11, 20.01], [2.56, 1.88, 20.5], [5.15, 5.64, 20.92], [2.76, 0.0, 21.04], [2.76, 3.76, 21.04], [0.38, 1.88, 21.14], [2.96, 5.64, 21.6], [4.5, 3.47, 21.86], [4.5, 0.29, 21.86], [1.67, 3.38, 22.74], [1.68, 0.38, 22.74], [0.28, 5.64, 23.27], [2.95, 1.88, 23.93], [5.37, 0.03, 23.51], [5.37, 3.74, 23.51], [2.52, 5.65, 23.8], [5.27, 1.88, 24.02], [3.82, 4.0, 24.55], [3.82, 7.29, 24.55], [1.37, 0.09, 43.33], [5.32, 5.74, 42.83], [2.5, 3.86, 42.87], [3.64, 3.86, 42.39], [0.01, 5.74, 40.28], [3.85, 3.86, 39.75], [1.09, 5.74, 39.71], [2.17, 5.74, 39.13], [4.18, 0.15, 37.15], [2.47, 5.7, 36.53], [5.23, 3.82, 36.53], [0.76, 3.72, 35.91], [2.77, 5.8, 33.94], [1.06, 3.82, 33.32], [3.82, 5.7, 33.32], [4.88, 5.6, 32.7], [1.35, 0.01, 30.71], [5.18, 5.65, 30.15], [2.42, 3.76, 30.13], [3.5, 3.75, 29.54], [5.44, 5.65, 27.54], [3.75, 3.8, 26.95], [0.94, 5.65, 26.87], [1.97, 5.65, 26.21], [1.37, 3.86, 43.33], [5.32, 1.98, 42.83], [2.5, 0.1, 42.87], [3.64, 0.1, 42.39], [0.01, 1.98, 40.28], [3.85, 0.1, 39.75], [1.09, 1.98, 39.71], [2.17, 1.98, 39.13], [4.18, 3.92, 37.15], [2.47, 1.94, 36.53], [5.23, 0.06, 36.53], [0.76, 7.48, 35.91], [2.77, 2.03, 33.94], [1.06, 0.06, 33.32], [3.82, 1.94, 33.32], [4.88, 1.84, 32.7], [1.35, 3.77, 30.71], [5.21, 1.89, 30.1], [2.42, 0.01, 30.13], [3.5, 0.01, 29.54], [0.03, 1.88, 27.41], [3.75, 7.49, 26.95], [1.06, 1.88, 26.77], [2.14, 1.88, 26.16]], "relaxed_positions_A": [[1.85, 3.59, 7.07], [1.85, 0.17, 7.08], [0.12, 5.64, 7.48], [2.95, 1.88, 7.86], [0.18, 7.49, 7.98], [0.18, 3.79, 7.97], [2.45, 5.64, 7.88], [5.23, 1.88, 8.14], [3.91, 4.14, 8.93], [3.91, 7.14, 8.93], [1.08, 4.11, 9.65], [1.08, 7.18, 9.64], [2.55, 1.88, 10.01], [5.15, 5.64, 10.41], [2.78, 7.52, 10.55], [2.78, 3.77, 10.56], [0.35, 1.88, 10.64], [2.97, 5.64, 11.11], [4.42, 3.33, 11.59], [4.43, 0.43, 11.58], [1.67, 3.35, 12.17], [1.67, 0.41, 12.17], [0.2, 5.64, 12.62], [3.14, 1.88, 13.08], [0.0, 0.0, 13.18], [0.0, 3.76, 13.18], [2.39, 5.64, 13.27], [5.33, 1.88, 13.74], [3.86, 4.17, 14.19], [3.86, 7.12, 14.19], [1.1, 4.17, 14.78], [1.1, 7.12, 14.78], [2.57, 1.88, 15.23], [5.15, 5.64, 15.7], [2.76, 0.0, 15.79], [2.76, 3.76, 15.79], [0.38, 1.88, 15.89], [2.96, 5.64, 16.35], [4.43, 3.35, 16.8], [4.43, 0.41, 16.8], [1.67, 3.35, 17.4], [1.67, 0.41, 17.4], [0.2, 5.64, 17.85], [3.14, 1.88, 18.31], [0.0, 0.0, 18.41], [0.0, 3.76, 18.41], [2.39, 5.64, 18.5], [5.33, 1.88, 18.96], [3.85, 4.17, 19.41], [3.85, 7.12, 19.41], [1.11, 4.17, 20.01], [1.11, 7.12, 20.01], [2.59, 1.88, 20.48], [5.18, 5.64, 20.95], [2.77, -0.0, 21.02], [2.77, 3.76, 21.02], [0.41, 1.88, 21.11], [2.98, 5.64, 21.57], [4.51, 3.46, 21.9], [4.51, 0.3, 21.9], [1.68, 3.37, 22.67], [1.68, 0.39, 22.67], [0.26, 5.64, 23.24], [2.98, 1.88, 23.83], [5.4, 0.04, 23.53], [5.4, 3.73, 23.53], [2.53, 5.64, 23.74], [5.26, 1.88, 23.99], [3.79, 3.99, 24.52], [3.79, 7.3, 24.52], [1.34, 0.09, 43.28], [5.29, 5.73, 42.79], [2.46, 3.85, 42.83], [3.6, 3.85, 42.35], [-0.03, 5.74, 40.24], [3.81, 3.86, 39.71], [1.05, 5.74, 39.66], [2.14, 5.74, 39.09], [4.14, 0.15, 37.11], [2.43, 5.7, 36.49], [5.2, 3.82, 36.49], [0.73, 3.72, 35.87], [2.73, 5.79, 33.9], [1.02, 3.82, 33.28], [3.79, 5.7, 33.28], [4.84, 5.6, 32.66], [1.34, 0.0, 30.7], [5.17, 5.65, 30.1], [2.42, 3.76, 30.11], [3.49, 3.75, 29.52], [5.42, 5.65, 27.53], [3.72, 3.79, 26.9], [0.92, 5.65, 26.86], [1.95, 5.65, 26.19], [1.34, 3.85, 43.28], [5.29, 1.97, 42.79], [2.46, 0.09, 42.83], [3.6, 0.09, 42.35], [-0.03, 1.97, 40.24], [3.81, 0.09, 39.71], [1.05, 1.98, 39.66], [2.14, 1.97, 39.09], [4.14, 3.91, 37.11], [2.43, 1.93, 36.49], [5.2, 0.05, 36.49], [0.73, 7.48, 35.87], [2.73, 2.03, 33.9], [1.02, 0.05, 33.28], [3.79, 1.93, 33.28], [4.84, 1.84, 32.66], [1.34, 3.78, 30.7], [5.21, 1.89, 30.05], [2.42, 0.01, 30.11], [3.49, 0.02, 29.52], [0.01, 1.88, 27.41], [3.72, 7.5, 26.9], [1.05, 1.88, 26.76], [2.11, 1.88, 26.13]], "largest_force_eV_per_A": 0.069}, "run_times": ["structure search with the learned potential PET-MAD and D3 (118 atoms): 321 s on 16 vCPUs (AMD EPYC).", "r²SCAN+rVV10 potentials and edges of a bulk crystal in our DFT code, 2 runs (4 to 20 atoms): 8 to 12 s each on 16 vCPUs (AMD EPYC).", "HSE06 band edges of a bulk crystal in our DFT code, 2 runs (4 to 20 atoms): 6 to 19 s each on 16 vCPUs (AMD EPYC).", "r²SCAN+rVV10 relaxation of a slab in our DFT code, 3 runs (48 to 118 atoms): 132 to 727 s each on 16 vCPUs (Intel Xeon).", "r²SCAN+rVV10 single point of a slab in our DFT code, 3 runs (48 to 118 atoms): 36 to 205 s each on 16 vCPUs (AMD EPYC, Intel Xeon)."]}